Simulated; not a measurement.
{"series": "Thermal ALD from IrCl(CO)3 and AlH3(N(CH3)3)", "what_changes": "the film or its face", "about": "These values are gathered from the members' own records, and the series may have further members that aren't given here. A pair of members is compared in the methods that have both. The methods disagree on it if two put it in opposite orders, each by more than any stated margin, and it's otherwise too close to tell if one is within that margin. Signs are counted likewise. A percentage is null where the mean size is within the margin. Agreement between methods doesn't show that they're right.", "quantities": [{"quantity": "the lowest temperature at which the precursor by itself goes on depositing its metal, or a carbide, nitride, oxide or phosphide of it, in K", "methods_and_checks": ["Our own mean-field simulations of thermal ALD on one face of the film, every 25 °C from 50 to 650 °C, with rate constants from plane-wave DFT: rev-vdW-DF2's structures and vibrations, and each functional's single points. Doses are 10 Pa of the precursor for 2 s and 100 Pa of each co-reactant for 10 s. optB88-vdW is close kin to rev-vdW-DF2, and RPBE has no dispersion, which can give a molecule a false barrier to landing. The model has only the film's own surface and buries free carbon only where a quantity says so, so it can miss the decomposition that ends a real window. It assumes that by-products never return, so that an uphill cycle can run, that a dose of Si or B limits itself, and that just one layer of a compound film can react in a cycle, and mixes freely. It also assumes that H and a co-reactant's own species don't crowd the precursor's, though in DFT's layers they do. Many windows rest on that, so a note gives rev-vdW-DF2's value with shared crowding where it differs. Each cycle has its own list of steps, whose choice can change a carbon-bearing precursor's growth hundreds of times, and decide whether there is any. A full layer can jam, since a step's products need their whole size in it, which can give a false lack of growth. Growth can be very sensitive to those sizes: making one residue 7% smaller cut one cycle's a hundredfold, and giving fragments that differ only in H their own sizes, in place of one, moved some onsets by over 200 K, in several functionals alike. Growth counts as the film's where it's near its composition, the precursor doesn't go on depositing with its residues, and no one foreign solid stays favoured, with over one atom a nm² of its foreign elements on the face, through all the doses (in unlimited growth, the precursor's) of the last cycle, or of most of the last ones where they swing. One usually is after some dose, so a real film may be impure. Growth doesn't count as self-limited where a longer dose of the precursor, or of a co-reactant with Al or Zn, was found to raise the deposit steeply, to several layers. All four functionals put every checked deposition from a halide, a carbonyl or RuO4 too far uphill, by about half of its enthalpy's mean size, so a lack of growth, or etching, may be false even where they agree. This model missed our pass mark against published processes (70% of each outcome right, and temperatures within 50 K, better than guessing their median and 75% in order). So did an earlier version, whose cases guided its changes. It ran at its own doses, on flat faces, and is fitted to no case, but wasn't built blind to any. Growth counted, self-limited or not, at any temperature that the paper tried, unless one foreign solid stayed favoured. The figures are rev-vdW-DF2's. Its new cases are too few for a pass. Of 6 processes that grew the metal, it grew it in 3, but all of those are just old cases with one more dose. In 6 that grew an oxide or a nitride, it grew no metal, but nothing else either. For 7 precursors, its temperatures of decomposition were a mean 219 K from the published ones (42% of the absolute temperature; +162 K with its sign), or 120 K (23%; +40 K) if their carbon can become graphite, against 85 K for guessing their median. Many of the published ones are only upper bounds, and one is disputed. On the old cases, which are no test of the changes, it grew the metal in 19 of the 24 that did (RPBE in 4, and rev-vdW-DF2 in 2 if every adsorbate crowds every other), and wrongly in 3 of the 11 that didn't. It was off by 78 K (16%; +58 K) in 18 lowest reported temperatures of growth, against 47 K for guessing, and by 267 K (50%; +255 K) in 8 of decomposition, or 126 K (24%; +37 K) with graphite, against 86 K. Temperatures outside 50 to 650 °C count as those ends, and without graphite 9 of the 15 precursors didn't decompose below 650 °C. Most of the processes that grew the metal burn the ligands of Ru, Rh or Ir, and none confirms the model's growth from a chloride, or of a silicide or an aluminide. The model also missed our pass mark on published processes for Co, Cu, Ni, Pt, W and four nitrides, with no silicide or aluminide among them. They were listed beforehand, but the model was then changed after runs on closely related cycles, and a few weren't calculated. In rev-vdW-DF2 it grew the metal in 13 of 15 that did (7 if every adsorbate crowds every other, and 4 in RPBE), though two of those were only a Cu precursor's own decomposition. The count stayed at 13 until more of nitrogen's steps were added, which made it 14, but that came after these results had been seen, so the gain is no test. It grew the metal in just 2 of 12 more that had been set aside as poorer tests. It grew a conducting nitride in 2 of 10 that did, and only from 450 °C. Of 28 that gave an oxide, another nitride or nothing, it wrongly grew the conductor in 11 (4 with that crowding), and nothing in 14. With O₂ or O₃ as the only co-reactant, all 12 processes of Co, Cu, Ni and W really gave oxides, but it gave the metal in 7. It was off by a mean 122 K (23% of the absolute temperature; +89 K with its sign) in 11 lowest reported temperatures of growth, most of all on the nitrides, against 79 K for guessing their median. In 11 temperatures of decomposition, many only bounds and none on Cu or Ni, it was off by 264 K (51%; +264 K), or 135 K (26%; +84 K) with graphite, against 66 K. Those figures count as 650 °C the 2 that didn't grow below that, and the 7 that didn't decompose (1 with graphite)."], "members": [{"member": "Ir(111)", "note": "The precursor's carbon has no sink in the model's main runs, so any that stays shuts the face, and limits the growth by assumption. A lack of deposition by the precursor alone, or a window's upper end, is therefore no sign that it's stable. In the other limit, if its carbon can also become graphite with no barrier, which may be too easy, the precursor alone first goes on depositing at 200 °C in rev-vdW-DF2. Only bare C atoms and chains become graphite, so any other fragments can jam the face, and delay that by over 100 K. IrCl3 (which is assumed to be as volatile as IrI3) leaves as fast as its vapour pressure in the model allows at 525 to 600 °C in rev-vdW-DF2; 575 to 650 °C in r²SCAN+rVV10; 550 to 650 °C in optB88-vdW. That rate is an upper bound, and the pressure can be several powers of ten off, so any etching, onset or end of growth there is unsure.", "rev-vdW-DF2": 473.0, "r²SCAN+rVV10": 523.0, "optB88-vdW": 498.0, "RPBE": 498.0}, {"member": "IrAl(110)", "note": "Any metal from the precursor by itself grows at this compound face's rates, though it would soon cover the face, so such growth may be false. The precursor's carbon has no sink in the model's main runs, so any that stays shuts the face, and limits the growth by assumption. A lack of deposition by the precursor alone, or a window's upper end, is therefore no sign that it's stable. In the other limit, if its carbon can also become graphite with no barrier, which may be too easy, the precursor alone first goes on depositing at 250 °C in rev-vdW-DF2. Only bare C atoms and chains become graphite, so any other fragments can jam the face, and delay that by over 100 K. IrCl3 (which is assumed to be as volatile as IrI3) leaves as fast as its vapour pressure in the model allows at 575 to 650 °C in r²SCAN+rVV10. That rate is an upper bound, and the pressure can be several powers of ten off, so any etching, onset or end of growth there is unsure. Near or below the simulated amounts of Cl*, DFT's layers rebuild the face or react, so their saturation is unsure, and a real face may go on reacting.", "rev-vdW-DF2": 523.0, "r²SCAN+rVV10": 523.0, "optB88-vdW": 548.0, "RPBE": 473.0}], "agreement": {"margin": 25.0, "all methods but RPBE": {"on_each_member's_sign": {"agree": 2, "disagree": 0}, "on_each_pair's_order": {"agree": 0, "disagree": 0, "too_close_to_tell": 1}}, "all methods": {"on_each_member's_sign": {"agree": 2, "disagree": 0}, "on_each_pair's_order": {"agree": 0, "disagree": 0, "too_close_to_tell": 1}}, "r²SCAN+rVV10 against rev-vdW-DF2": {"on_each_member's_sign": {"agree": 2, "disagree": 0}, "on_each_pair's_order": {"agree": 0, "disagree": 0, "too_close_to_tell": 1}, "mean_difference": 25.0, "mean_absolute_difference_as_percent_of_the_mean_size": 5.0, "mean_absolute_difference_in_changes_between_members_as_percent_of_their_mean_size": 100.0}, "optB88-vdW against rev-vdW-DF2": {"on_each_member's_sign": {"agree": 2, "disagree": 0}, "on_each_pair's_order": {"agree": 1, "disagree": 0}, "mean_difference": 25.0, "mean_absolute_difference_as_percent_of_the_mean_size": 5.0, "mean_absolute_difference_in_changes_between_members_as_percent_of_their_mean_size": 0.0}, "RPBE against rev-vdW-DF2": {"on_each_member's_sign": {"agree": 2, "disagree": 0}, "on_each_pair's_order": {"agree": 0, "disagree": 0, "too_close_to_tell": 1}, "mean_difference": -12.5, "mean_absolute_difference_as_percent_of_the_mean_size": 7.5, "mean_absolute_difference_in_changes_between_members_as_percent_of_their_mean_size": 150.0}}}, {"quantity": "the lowest temperature at which the precursor by itself goes on depositing if its carbon can also become graphite with no barrier, in K", "methods_and_checks": ["Our own mean-field simulations of thermal ALD on one face of the film, every 25 °C from 50 to 650 °C, with rate constants from plane-wave DFT: rev-vdW-DF2's structures and vibrations, and each functional's single points. Doses are 10 Pa of the precursor for 2 s and 100 Pa of each co-reactant for 10 s. optB88-vdW is close kin to rev-vdW-DF2, and RPBE has no dispersion, which can give a molecule a false barrier to landing. The model has only the film's own surface and buries free carbon only where a quantity says so, so it can miss the decomposition that ends a real window. It assumes that by-products never return, so that an uphill cycle can run, that a dose of Si or B limits itself, and that just one layer of a compound film can react in a cycle, and mixes freely. It also assumes that H and a co-reactant's own species don't crowd the precursor's, though in DFT's layers they do. Many windows rest on that, so a note gives rev-vdW-DF2's value with shared crowding where it differs. Each cycle has its own list of steps, whose choice can change a carbon-bearing precursor's growth hundreds of times, and decide whether there is any. A full layer can jam, since a step's products need their whole size in it, which can give a false lack of growth. Growth can be very sensitive to those sizes: making one residue 7% smaller cut one cycle's a hundredfold, and giving fragments that differ only in H their own sizes, in place of one, moved some onsets by over 200 K, in several functionals alike. Growth counts as the film's where it's near its composition, the precursor doesn't go on depositing with its residues, and no one foreign solid stays favoured, with over one atom a nm² of its foreign elements on the face, through all the doses (in unlimited growth, the precursor's) of the last cycle, or of most of the last ones where they swing. One usually is after some dose, so a real film may be impure. Growth doesn't count as self-limited where a longer dose of the precursor, or of a co-reactant with Al or Zn, was found to raise the deposit steeply, to several layers. All four functionals put every checked deposition from a halide, a carbonyl or RuO4 too far uphill, by about half of its enthalpy's mean size, so a lack of growth, or etching, may be false even where they agree. This model missed our pass mark against published processes (70% of each outcome right, and temperatures within 50 K, better than guessing their median and 75% in order). So did an earlier version, whose cases guided its changes. It ran at its own doses, on flat faces, and is fitted to no case, but wasn't built blind to any. Growth counted, self-limited or not, at any temperature that the paper tried, unless one foreign solid stayed favoured. The figures are rev-vdW-DF2's. Its new cases are too few for a pass. Of 6 processes that grew the metal, it grew it in 3, but all of those are just old cases with one more dose. In 6 that grew an oxide or a nitride, it grew no metal, but nothing else either. For 7 precursors, its temperatures of decomposition were a mean 219 K from the published ones (42% of the absolute temperature; +162 K with its sign), or 120 K (23%; +40 K) if their carbon can become graphite, against 85 K for guessing their median. Many of the published ones are only upper bounds, and one is disputed. On the old cases, which are no test of the changes, it grew the metal in 19 of the 24 that did (RPBE in 4, and rev-vdW-DF2 in 2 if every adsorbate crowds every other), and wrongly in 3 of the 11 that didn't. It was off by 78 K (16%; +58 K) in 18 lowest reported temperatures of growth, against 47 K for guessing, and by 267 K (50%; +255 K) in 8 of decomposition, or 126 K (24%; +37 K) with graphite, against 86 K. Temperatures outside 50 to 650 °C count as those ends, and without graphite 9 of the 15 precursors didn't decompose below 650 °C. Most of the processes that grew the metal burn the ligands of Ru, Rh or Ir, and none confirms the model's growth from a chloride, or of a silicide or an aluminide. The model also missed our pass mark on published processes for Co, Cu, Ni, Pt, W and four nitrides, with no silicide or aluminide among them. They were listed beforehand, but the model was then changed after runs on closely related cycles, and a few weren't calculated. In rev-vdW-DF2 it grew the metal in 13 of 15 that did (7 if every adsorbate crowds every other, and 4 in RPBE), though two of those were only a Cu precursor's own decomposition. The count stayed at 13 until more of nitrogen's steps were added, which made it 14, but that came after these results had been seen, so the gain is no test. It grew the metal in just 2 of 12 more that had been set aside as poorer tests. It grew a conducting nitride in 2 of 10 that did, and only from 450 °C. Of 28 that gave an oxide, another nitride or nothing, it wrongly grew the conductor in 11 (4 with that crowding), and nothing in 14. With O₂ or O₃ as the only co-reactant, all 12 processes of Co, Cu, Ni and W really gave oxides, but it gave the metal in 7. It was off by a mean 122 K (23% of the absolute temperature; +89 K with its sign) in 11 lowest reported temperatures of growth, most of all on the nitrides, against 79 K for guessing their median. In 11 temperatures of decomposition, many only bounds and none on Cu or Ni, it was off by 264 K (51%; +264 K), or 135 K (26%; +84 K) with graphite, against 66 K. Those figures count as 650 °C the 2 that didn't grow below that, and the 7 that didn't decompose (1 with graphite)."], "members": [{"member": "Ir(111)", "note": "The precursor's carbon has no sink in the model's main runs, so any that stays shuts the face, and limits the growth by assumption. A lack of deposition by the precursor alone, or a window's upper end, is therefore no sign that it's stable. In the other limit, if its carbon can also become graphite with no barrier, which may be too easy, the precursor alone first goes on depositing at 200 °C in rev-vdW-DF2. Only bare C atoms and chains become graphite, so any other fragments can jam the face, and delay that by over 100 K. IrCl3 (which is assumed to be as volatile as IrI3) leaves as fast as its vapour pressure in the model allows at 525 to 600 °C in rev-vdW-DF2; 575 to 650 °C in r²SCAN+rVV10; 550 to 650 °C in optB88-vdW. That rate is an upper bound, and the pressure can be several powers of ten off, so any etching, onset or end of growth there is unsure.", "rev-vdW-DF2": 473.0, "r²SCAN+rVV10": 523.0, "optB88-vdW": 498.0, "RPBE": 498.0}, {"member": "IrAl(110)", "note": "Any metal from the precursor by itself grows at this compound face's rates, though it would soon cover the face, so such growth may be false. The precursor's carbon has no sink in the model's main runs, so any that stays shuts the face, and limits the growth by assumption. A lack of deposition by the precursor alone, or a window's upper end, is therefore no sign that it's stable. In the other limit, if its carbon can also become graphite with no barrier, which may be too easy, the precursor alone first goes on depositing at 250 °C in rev-vdW-DF2. Only bare C atoms and chains become graphite, so any other fragments can jam the face, and delay that by over 100 K. IrCl3 (which is assumed to be as volatile as IrI3) leaves as fast as its vapour pressure in the model allows at 575 to 650 °C in r²SCAN+rVV10. That rate is an upper bound, and the pressure can be several powers of ten off, so any etching, onset or end of growth there is unsure. Near or below the simulated amounts of Cl*, DFT's layers rebuild the face or react, so their saturation is unsure, and a real face may go on reacting.", "rev-vdW-DF2": 523.0, "r²SCAN+rVV10": 523.0, "optB88-vdW": 548.0, "RPBE": 473.0}], "agreement": {"margin": 25.0, "all methods but RPBE": {"on_each_member's_sign": {"agree": 2, "disagree": 0}, "on_each_pair's_order": {"agree": 0, "disagree": 0, "too_close_to_tell": 1}}, "all methods": {"on_each_member's_sign": {"agree": 2, "disagree": 0}, "on_each_pair's_order": {"agree": 0, "disagree": 0, "too_close_to_tell": 1}}, "r²SCAN+rVV10 against rev-vdW-DF2": {"on_each_member's_sign": {"agree": 2, "disagree": 0}, "on_each_pair's_order": {"agree": 0, "disagree": 0, "too_close_to_tell": 1}, "mean_difference": 25.0, "mean_absolute_difference_as_percent_of_the_mean_size": 5.0, "mean_absolute_difference_in_changes_between_members_as_percent_of_their_mean_size": 100.0}, "optB88-vdW against rev-vdW-DF2": {"on_each_member's_sign": {"agree": 2, "disagree": 0}, "on_each_pair's_order": {"agree": 1, "disagree": 0}, "mean_difference": 25.0, "mean_absolute_difference_as_percent_of_the_mean_size": 5.0, "mean_absolute_difference_in_changes_between_members_as_percent_of_their_mean_size": 0.0}, "RPBE against rev-vdW-DF2": {"on_each_member's_sign": {"agree": 2, "disagree": 0}, "on_each_pair's_order": {"agree": 0, "disagree": 0, "too_close_to_tell": 1}, "mean_difference": -12.5, "mean_absolute_difference_as_percent_of_the_mean_size": 7.5, "mean_absolute_difference_in_changes_between_members_as_percent_of_their_mean_size": 150.0}}}, {"quantity": "the width of the film's window of self-limited growth up to 400 °C, in K (25 for each temperature in it)", "methods_and_checks": ["Our own mean-field simulations of thermal ALD on one face of the film, every 25 °C from 50 to 650 °C, with rate constants from plane-wave DFT: rev-vdW-DF2's structures and vibrations, and each functional's single points. Doses are 10 Pa of the precursor for 2 s and 100 Pa of each co-reactant for 10 s. optB88-vdW is close kin to rev-vdW-DF2, and RPBE has no dispersion, which can give a molecule a false barrier to landing. The model has only the film's own surface and buries free carbon only where a quantity says so, so it can miss the decomposition that ends a real window. It assumes that by-products never return, so that an uphill cycle can run, that a dose of Si or B limits itself, and that just one layer of a compound film can react in a cycle, and mixes freely. It also assumes that H and a co-reactant's own species don't crowd the precursor's, though in DFT's layers they do. Many windows rest on that, so a note gives rev-vdW-DF2's value with shared crowding where it differs. Each cycle has its own list of steps, whose choice can change a carbon-bearing precursor's growth hundreds of times, and decide whether there is any. A full layer can jam, since a step's products need their whole size in it, which can give a false lack of growth. Growth can be very sensitive to those sizes: making one residue 7% smaller cut one cycle's a hundredfold, and giving fragments that differ only in H their own sizes, in place of one, moved some onsets by over 200 K, in several functionals alike. Growth counts as the film's where it's near its composition, the precursor doesn't go on depositing with its residues, and no one foreign solid stays favoured, with over one atom a nm² of its foreign elements on the face, through all the doses (in unlimited growth, the precursor's) of the last cycle, or of most of the last ones where they swing. One usually is after some dose, so a real film may be impure. Growth doesn't count as self-limited where a longer dose of the precursor, or of a co-reactant with Al or Zn, was found to raise the deposit steeply, to several layers. All four functionals put every checked deposition from a halide, a carbonyl or RuO4 too far uphill, by about half of its enthalpy's mean size, so a lack of growth, or etching, may be false even where they agree. This model missed our pass mark against published processes (70% of each outcome right, and temperatures within 50 K, better than guessing their median and 75% in order). So did an earlier version, whose cases guided its changes. It ran at its own doses, on flat faces, and is fitted to no case, but wasn't built blind to any. Growth counted, self-limited or not, at any temperature that the paper tried, unless one foreign solid stayed favoured. The figures are rev-vdW-DF2's. Its new cases are too few for a pass. Of 6 processes that grew the metal, it grew it in 3, but all of those are just old cases with one more dose. In 6 that grew an oxide or a nitride, it grew no metal, but nothing else either. For 7 precursors, its temperatures of decomposition were a mean 219 K from the published ones (42% of the absolute temperature; +162 K with its sign), or 120 K (23%; +40 K) if their carbon can become graphite, against 85 K for guessing their median. Many of the published ones are only upper bounds, and one is disputed. On the old cases, which are no test of the changes, it grew the metal in 19 of the 24 that did (RPBE in 4, and rev-vdW-DF2 in 2 if every adsorbate crowds every other), and wrongly in 3 of the 11 that didn't. It was off by 78 K (16%; +58 K) in 18 lowest reported temperatures of growth, against 47 K for guessing, and by 267 K (50%; +255 K) in 8 of decomposition, or 126 K (24%; +37 K) with graphite, against 86 K. Temperatures outside 50 to 650 °C count as those ends, and without graphite 9 of the 15 precursors didn't decompose below 650 °C. Most of the processes that grew the metal burn the ligands of Ru, Rh or Ir, and none confirms the model's growth from a chloride, or of a silicide or an aluminide. The model also missed our pass mark on published processes for Co, Cu, Ni, Pt, W and four nitrides, with no silicide or aluminide among them. They were listed beforehand, but the model was then changed after runs on closely related cycles, and a few weren't calculated. In rev-vdW-DF2 it grew the metal in 13 of 15 that did (7 if every adsorbate crowds every other, and 4 in RPBE), though two of those were only a Cu precursor's own decomposition. The count stayed at 13 until more of nitrogen's steps were added, which made it 14, but that came after these results had been seen, so the gain is no test. It grew the metal in just 2 of 12 more that had been set aside as poorer tests. It grew a conducting nitride in 2 of 10 that did, and only from 450 °C. Of 28 that gave an oxide, another nitride or nothing, it wrongly grew the conductor in 11 (4 with that crowding), and nothing in 14. With O₂ or O₃ as the only co-reactant, all 12 processes of Co, Cu, Ni and W really gave oxides, but it gave the metal in 7. It was off by a mean 122 K (23% of the absolute temperature; +89 K with its sign) in 11 lowest reported temperatures of growth, most of all on the nitrides, against 79 K for guessing their median. In 11 temperatures of decomposition, many only bounds and none on Cu or Ni, it was off by 264 K (51%; +264 K), or 135 K (26%; +84 K) with graphite, against 66 K. Those figures count as 650 °C the 2 that didn't grow below that, and the 7 that didn't decompose (1 with graphite)."], "members": [{"member": "Ir(111)", "note": "With shared crowding, 25 K. The precursor's carbon has no sink in the model's main runs, so any that stays shuts the face, and limits the growth by assumption. A lack of deposition by the precursor alone, or a window's upper end, is therefore no sign that it's stable. In the other limit, if its carbon can also become graphite with no barrier, which may be too easy, the precursor alone first goes on depositing at 200 °C in rev-vdW-DF2. Only bare C atoms and chains become graphite, so any other fragments can jam the face, and delay that by over 100 K. AlCl or IrCl3 (which is assumed to be as volatile as IrI3) leaves as fast as its vapour pressure in the model allows at 200 to 250 and 525 to 625 °C in rev-vdW-DF2; 275 to 400 and 575 to 650 °C in r²SCAN+rVV10; 200 to 225 and 550 to 650 °C in optB88-vdW. That rate is an upper bound, and the pressure can be several powers of ten off, so any etching, onset or end of growth there is unsure. At 225 °C in rev-vdW-DF2; 275 to 325 °C in r²SCAN+rVV10; 175 °C in optB88-vdW the cycles don't settle, but swing, and their mean is given. Such swings need the model's uniform layer, and may not be real.", "rev-vdW-DF2": 0.0, "r²SCAN+rVV10": 0.0, "optB88-vdW": 0.0, "RPBE": 0.0}, {"member": "IrAl(110)", "note": "Any metal from the precursor by itself grows at this compound face's rates, though it would soon cover the face, so such growth may be false. The precursor's carbon has no sink in the model's main runs, so any that stays shuts the face, and limits the growth by assumption. A lack of deposition by the precursor alone, or a window's upper end, is therefore no sign that it's stable. In the other limit, if its carbon can also become graphite with no barrier, which may be too easy, the precursor alone first goes on depositing at 250 °C in rev-vdW-DF2. Only bare C atoms and chains become graphite, so any other fragments can jam the face, and delay that by over 100 K. AlCl or IrCl3 (which is assumed to be as volatile as IrI3) leaves as fast as its vapour pressure in the model allows at 175 °C in rev-vdW-DF2; 575 to 650 °C in r²SCAN+rVV10; 150 to 200 °C in optB88-vdW. That rate is an upper bound, and the pressure can be several powers of ten off, so any etching, onset or end of growth there is unsure. At 150 to 200 °C in rev-vdW-DF2; 250 °C in r²SCAN+rVV10; 125 to 150 °C in optB88-vdW the cycles don't settle, but swing, and their mean is given. Such swings need the model's uniform layer, and may not be real. In rev-vdW-DF2 at 150 to 400 °C a dose converts or removes nearly all of the main solid in the one layer within reach, so with a deeper reach it might go on. Near or below the simulated amounts of Cl*, DFT's layers rebuild the face or react, so their saturation is unsure, and a real face may go on reacting.", "rev-vdW-DF2": 0.0, "r²SCAN+rVV10": 0.0, "optB88-vdW": 0.0, "RPBE": 0.0}], "agreement": {"margin": 25.0, "all methods but RPBE": {"on_each_member's_sign": {"agree": 0, "disagree": 0, "too_close_to_tell": 2}, "on_each_pair's_order": {"agree": 0, "disagree": 0, "too_close_to_tell": 1}}, "all methods": {"on_each_member's_sign": {"agree": 0, "disagree": 0, "too_close_to_tell": 2}, "on_each_pair's_order": {"agree": 0, "disagree": 0, "too_close_to_tell": 1}}, "r²SCAN+rVV10 against rev-vdW-DF2": {"on_each_member's_sign": {"agree": 0, "disagree": 0, "too_close_to_tell": 2}, "on_each_pair's_order": {"agree": 0, "disagree": 0, "too_close_to_tell": 1}, "mean_difference": 0.0, "mean_absolute_difference_as_percent_of_the_mean_size": null, "mean_absolute_difference_in_changes_between_members_as_percent_of_their_mean_size": null}, "optB88-vdW against rev-vdW-DF2": {"on_each_member's_sign": {"agree": 0, "disagree": 0, "too_close_to_tell": 2}, "on_each_pair's_order": {"agree": 0, "disagree": 0, "too_close_to_tell": 1}, "mean_difference": 0.0, "mean_absolute_difference_as_percent_of_the_mean_size": null, "mean_absolute_difference_in_changes_between_members_as_percent_of_their_mean_size": null}, "RPBE against rev-vdW-DF2": {"on_each_member's_sign": {"agree": 0, "disagree": 0, "too_close_to_tell": 2}, "on_each_pair's_order": {"agree": 0, "disagree": 0, "too_close_to_tell": 1}, "mean_difference": 0.0, "mean_absolute_difference_as_percent_of_the_mean_size": null, "mean_absolute_difference_in_changes_between_members_as_percent_of_their_mean_size": null}}}]}